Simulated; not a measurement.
{"series": "Wet etching by OH⁻, with 3 further water molecules: B–NHB(NH₂)₂, with NH₂ or OH on the centre", "what_changes": "the number of OH groups on the centre", "about": "These values are gathered from the members' own records, and the series may have further members that aren't given here. A pair of members is compared in the methods that have both. The methods disagree on it if two put it in opposite orders, each by more than any stated margin, and it's otherwise too close to tell if one is within that margin. Signs are counted likewise. A percentage is null where the mean size is within the margin. Agreement between methods doesn't show that they're right.", "quantities": [{"quantity": "the free-energy barrier at 25 °C, in kJ/mol, as the largest rise from the separate reactants, their complex or an intermediate", "methods_and_checks": ["Each cluster is a free molecule, whose name gives the bond that breaks after a dash, or as atoms 1 and 2 of its SMILES, and one step's rate isn't a film's etch rate. The functionals' values are def2-TZVPD single points by PySCF 2.15.1, in SMD water unless another continuum is named, on B3LYP-D4's structures, which a learned potential proposed, and with B3LYP-D4's vibrations. Any CCSD(T) is Psi4 1.11's DLPNO, with MP2's correction to the basis limit and ωB97M-V's solvation. The separate reactants are the cluster alone, and the etchant with its waters, each at 1 mol/L but for water, which is pure. Every method's barrier is along the path whose top is the lowest found by ωB97M-V, though it may start from a minimum beside that path, and every method's highest free energy is on that same path, which needn't be the lowest by the other methods. These calculations missed their check against measurements. ωB97M-V's barriers are 13 kJ/mol (17%) off on average for molecules in water, and order 49 of 53 clearly different pairs rightly, but its differences are about as far off as the measured ones are large. Against films' etch rates it's 27 kJ/mol (30%) off for Si, Ge and their compounds, and 44 (54%) too low for metals' oxides. It orders only 24 of 35 clear pairs of films rightly, and wrongly makes nitride faster than silica in dilute HF, and Ge slower than Si in H₂O₂.", "Water's own path also runs in such a bath, so a barrier above water's doesn't mean that this etchant slows the step."], "members": [{"member": "B(NH₂)₂–NHB(NH₂)₂", "note": "Associative.", "ωB97M-V": 97.1, "PBE0-D3(BJ)": 99.0, "r²SCAN-D4": 92.4, "LC-ωPBE-D3(BJ)": 104.3, "CCSD(T)": 101.3, "ωB97M-V in C-PCM": 111.4}, {"member": "B(NH₂)(OH)–NHB(NH₂)₂", "note": "Associative.", "ωB97M-V": 82.4, "PBE0-D3(BJ)": 85.0, "r²SCAN-D4": 78.5, "LC-ωPBE-D3(BJ)": 90.2, "CCSD(T)": 86.9, "ωB97M-V in C-PCM": 84.9}, {"member": "B(OH)₂–NHB(NH₂)₂", "note": "Associative.", "ωB97M-V": 62.3, "PBE0-D3(BJ)": 63.0, "r²SCAN-D4": 56.8, "LC-ωPBE-D3(BJ)": 67.1, "CCSD(T)": 68.4, "ωB97M-V in C-PCM": 61.2}], "agreement": {"margin": 4.0, "all methods": {"on_each_member's_sign": {"agree": 3, "disagree": 0}, "on_each_pair's_order": {"agree": 3, "disagree": 0}}, "PBE0-D3(BJ) against ωB97M-V": {"on_each_member's_sign": {"agree": 3, "disagree": 0}, "on_each_pair's_order": {"agree": 3, "disagree": 0}, "mean_difference": 1.73, "mean_absolute_difference_as_percent_of_the_mean_size": 2.2, "mean_absolute_difference_in_changes_between_members_as_percent_of_their_mean_size": 5.5}, "r²SCAN-D4 against ωB97M-V": {"on_each_member's_sign": {"agree": 3, "disagree": 0}, "on_each_pair's_order": {"agree": 3, "disagree": 0}, "mean_difference": -4.7, "mean_absolute_difference_as_percent_of_the_mean_size": 5.8, "mean_absolute_difference_in_changes_between_members_as_percent_of_their_mean_size": 4.6}, "LC-ωPBE-D3(BJ) against ωB97M-V": {"on_each_member's_sign": {"agree": 3, "disagree": 0}, "on_each_pair's_order": {"agree": 3, "disagree": 0}, "mean_difference": 6.6, "mean_absolute_difference_as_percent_of_the_mean_size": 8.2, "mean_absolute_difference_in_changes_between_members_as_percent_of_their_mean_size": 8.6}, "CCSD(T) against ωB97M-V": {"on_each_member's_sign": {"agree": 3, "disagree": 0}, "on_each_pair's_order": {"agree": 3, "disagree": 0}, "mean_difference": 4.93, "mean_absolute_difference_as_percent_of_the_mean_size": 6.1, "mean_absolute_difference_in_changes_between_members_as_percent_of_their_mean_size": 5.5}, "ωB97M-V in C-PCM against ωB97M-V": {"on_each_member's_sign": {"agree": 3, "disagree": 0}, "on_each_pair's_order": {"agree": 3, "disagree": 0}, "mean_difference": 5.23, "mean_absolute_difference_as_percent_of_the_mean_size": 7.4, "mean_absolute_difference_in_changes_between_members_as_percent_of_their_mean_size": 44.3}}}, {"quantity": "the path's highest free energy above the separate reactants at 25 °C, in kJ/mol", "methods_and_checks": ["Each cluster is a free molecule, whose name gives the bond that breaks after a dash, or as atoms 1 and 2 of its SMILES, and one step's rate isn't a film's etch rate. The functionals' values are def2-TZVPD single points by PySCF 2.15.1, in SMD water unless another continuum is named, on B3LYP-D4's structures, which a learned potential proposed, and with B3LYP-D4's vibrations. Any CCSD(T) is Psi4 1.11's DLPNO, with MP2's correction to the basis limit and ωB97M-V's solvation. The separate reactants are the cluster alone, and the etchant with its waters, each at 1 mol/L but for water, which is pure. Every method's barrier is along the path whose top is the lowest found by ωB97M-V, though it may start from a minimum beside that path, and every method's highest free energy is on that same path, which needn't be the lowest by the other methods. These calculations missed their check against measurements. ωB97M-V's barriers are 13 kJ/mol (17%) off on average for molecules in water, and order 49 of 53 clearly different pairs rightly, but its differences are about as far off as the measured ones are large. Against films' etch rates it's 27 kJ/mol (30%) off for Si, Ge and their compounds, and 44 (54%) too low for metals' oxides. It orders only 24 of 35 clear pairs of films rightly, and wrongly makes nitride faster than silica in dilute HF, and Ge slower than Si in H₂O₂.", "Water's own path also runs in such a bath, so a barrier above water's doesn't mean that this etchant slows the step."], "members": [{"member": "B(NH₂)₂–NHB(NH₂)₂", "ωB97M-V": 97.1, "PBE0-D3(BJ)": 99.0, "r²SCAN-D4": 92.4, "LC-ωPBE-D3(BJ)": 104.3, "CCSD(T)": 101.3, "ωB97M-V in C-PCM": 111.4}, {"member": "B(NH₂)(OH)–NHB(NH₂)₂", "ωB97M-V": 82.4, "PBE0-D3(BJ)": 85.0, "r²SCAN-D4": 78.5, "LC-ωPBE-D3(BJ)": 90.2, "CCSD(T)": 86.9, "ωB97M-V in C-PCM": 84.9}, {"member": "B(OH)₂–NHB(NH₂)₂", "ωB97M-V": 62.3, "PBE0-D3(BJ)": 63.0, "r²SCAN-D4": 55.7, "LC-ωPBE-D3(BJ)": 67.1, "CCSD(T)": 68.4, "ωB97M-V in C-PCM": 61.2}], "agreement": {"margin": 4.0, "all methods": {"on_each_member's_sign": {"agree": 3, "disagree": 0}, "on_each_pair's_order": {"agree": 3, "disagree": 0}}, "PBE0-D3(BJ) against ωB97M-V": {"on_each_member's_sign": {"agree": 3, "disagree": 0}, "on_each_pair's_order": {"agree": 3, "disagree": 0}, "mean_difference": 1.73, "mean_absolute_difference_as_percent_of_the_mean_size": 2.2, "mean_absolute_difference_in_changes_between_members_as_percent_of_their_mean_size": 5.5}, "r²SCAN-D4 against ωB97M-V": {"on_each_member's_sign": {"agree": 3, "disagree": 0}, "on_each_pair's_order": {"agree": 3, "disagree": 0}, "mean_difference": -5.07, "mean_absolute_difference_as_percent_of_the_mean_size": 6.3, "mean_absolute_difference_in_changes_between_members_as_percent_of_their_mean_size": 7.8}, "LC-ωPBE-D3(BJ) against ωB97M-V": {"on_each_member's_sign": {"agree": 3, "disagree": 0}, "on_each_pair's_order": {"agree": 3, "disagree": 0}, "mean_difference": 6.6, "mean_absolute_difference_as_percent_of_the_mean_size": 8.2, "mean_absolute_difference_in_changes_between_members_as_percent_of_their_mean_size": 8.6}, "CCSD(T) against ωB97M-V": {"on_each_member's_sign": {"agree": 3, "disagree": 0}, "on_each_pair's_order": {"agree": 3, "disagree": 0}, "mean_difference": 4.93, "mean_absolute_difference_as_percent_of_the_mean_size": 6.1, "mean_absolute_difference_in_changes_between_members_as_percent_of_their_mean_size": 5.5}, "ωB97M-V in C-PCM against ωB97M-V": {"on_each_member's_sign": {"agree": 3, "disagree": 0}, "on_each_pair's_order": {"agree": 3, "disagree": 0}, "mean_difference": 5.23, "mean_absolute_difference_as_percent_of_the_mean_size": 7.4, "mean_absolute_difference_in_changes_between_members_as_percent_of_their_mean_size": 44.3}}}]}